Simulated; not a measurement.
{"series": "Thermal ALD on Rh(111) from Rh(cod)Cp", "what_changes": "the co-reactant", "about": "These values are gathered from the members' own records, and the series may have further members that aren't given here. A pair of members is compared in the methods that have both. The methods disagree on it if two put it in opposite orders, each by more than any stated margin, and it's otherwise too close to tell if one is within that margin. Signs are counted likewise. A percentage is null where the mean size is within the margin. Agreement between methods doesn't show that they're right.", "quantities": [{"quantity": "the lowest temperature at which the film grows, limited or not, in K", "methods_and_checks": ["Our own mean-field simulations of thermal ALD on one face of the film, every 25 °C from 50 to 650 °C, with rate constants from plane-wave DFT: rev-vdW-DF2's structures and vibrations, and each functional's single points. Doses are 10 Pa of the precursor for 2 s and 100 Pa of each co-reactant for 10 s. optB88-vdW is close kin to rev-vdW-DF2, and RPBE has no dispersion, which can give a molecule a false barrier to landing. The model has only the film's own surface and buries free carbon only where a quantity says so, so it can miss the decomposition that ends a real window. It assumes that by-products never return, so that an uphill cycle can run, that a dose of Si or B limits itself, and that just one layer of a compound film can react in a cycle, and mixes freely. It also assumes that H and a co-reactant's own species don't crowd the precursor's, though in DFT's layers they do. Many windows rest on that, so a note gives rev-vdW-DF2's value with shared crowding where it differs. Each cycle has its own list of steps, whose choice can change a carbon-bearing precursor's growth hundreds of times, and decide whether there is any. A full layer can jam, since a step's products need their whole size in it, which can give a false lack of growth. Growth can be very sensitive to those sizes: making one residue 7% smaller cut one cycle's a hundredfold, and giving fragments that differ only in H their own sizes, in place of one, moved some onsets by over 200 K, in several functionals alike. Growth counts as the film's where it's near its composition, the precursor doesn't go on depositing with its residues, and no one foreign solid stays favoured, with over one atom a nm² of its foreign elements on the face, through all the doses (in unlimited growth, the precursor's) of the last cycle, or of most of the last ones where they swing. One usually is after some dose, so a real film may be impure. Growth doesn't count as self-limited where a longer dose of the precursor, or of a co-reactant with Al or Zn, was found to raise the deposit steeply, to several layers. All four functionals put every checked deposition from a halide, a carbonyl or RuO4 too far uphill, by about half of its enthalpy's mean size, so a lack of growth, or etching, may be false even where they agree. This model missed our pass mark against published processes (70% of each outcome right, and temperatures within 50 K, better than guessing their median and 75% in order). So did an earlier version, whose cases guided its changes. It ran at its own doses, on flat faces, and is fitted to no case, but wasn't built blind to any. Growth counted, self-limited or not, at any temperature that the paper tried, unless one foreign solid stayed favoured. The figures are rev-vdW-DF2's. Its new cases are too few for a pass. Of 6 processes that grew the metal, it grew it in 3, but all of those are just old cases with one more dose. In 6 that grew an oxide or a nitride, it grew no metal, but nothing else either. For 7 precursors, its temperatures of decomposition were a mean 219 K from the published ones (42% of the absolute temperature; +162 K with its sign), or 120 K (23%; +40 K) if their carbon can become graphite, against 85 K for guessing their median. Many of the published ones are only upper bounds, and one is disputed. On the old cases, which are no test of the changes, it grew the metal in 19 of the 24 that did (RPBE in 4, and rev-vdW-DF2 in 2 if every adsorbate crowds every other), and wrongly in 3 of the 11 that didn't. It was off by 78 K (16%; +58 K) in 18 lowest reported temperatures of growth, against 47 K for guessing, and by 267 K (50%; +255 K) in 8 of decomposition, or 126 K (24%; +37 K) with graphite, against 86 K. Temperatures outside 50 to 650 °C count as those ends, and without graphite 9 of the 15 precursors didn't decompose below 650 °C. Most of the processes that grew the metal burn the ligands of Ru, Rh or Ir, and none confirms the model's growth from a chloride, or of a silicide or an aluminide. The model also missed our pass mark on published processes for Co, Cu, Ni, Pt, W and four nitrides, with no silicide or aluminide among them. They were listed beforehand, but the model was then changed after runs on closely related cycles, and a few weren't calculated. In rev-vdW-DF2 it grew the metal in 13 of 15 that did (7 if every adsorbate crowds every other, and 4 in RPBE), though two of those were only a Cu precursor's own decomposition. The count stayed at 13 until more of nitrogen's steps were added, which made it 14, but that came after these results had been seen, so the gain is no test. It grew the metal in just 2 of 12 more that had been set aside as poorer tests. It grew a conducting nitride in 2 of 10 that did, and only from 450 °C. Of 28 that gave an oxide, another nitride or nothing, it wrongly grew the conductor in 11 (4 with that crowding), and nothing in 14. With O₂ or O₃ as the only co-reactant, all 12 processes of Co, Cu, Ni and W really gave oxides, but it gave the metal in 7. It was off by a mean 122 K (23% of the absolute temperature; +89 K with its sign) in 11 lowest reported temperatures of growth, most of all on the nitrides, against 79 K for guessing their median. In 11 temperatures of decomposition, many only bounds and none on Cu or Ni, it was off by 264 K (51%; +264 K), or 135 K (26%; +84 K) with graphite, against 66 K. Those figures count as 650 °C the 2 that didn't grow below that, and the 7 that didn't decompose (1 with graphite)."], "members": [{"member": "(CH3)2NNH2", "note": "None up to 923 K in rev-vdW-DF2, r²SCAN+rVV10, optB88-vdW and RPBE. With shared crowding, 748 K. The cycles already deposit from 748 K in rev-vdW-DF2 (solid C), 823 K in r²SCAN+rVV10 (solid C) and 673 K in optB88-vdW (solid C), and only the favouring of that solid keeps this from counting. How much of it would form wasn't calculated. The precursor's carbon has no sink in the model's main runs, so any that stays shuts the face, and limits the growth by assumption. A lack of deposition by the precursor alone, or a window's upper end, is therefore no sign that it's stable. In the other limit, if its carbon can also become graphite with no barrier, which may be too easy, the precursor alone first goes on depositing at 375 °C in rev-vdW-DF2. Only bare C atoms and chains become graphite, so any other fragments can jam the face, and delay that by over 100 K."}, {"member": "(CH3)3CNH2", "note": "None up to 923 K in rev-vdW-DF2, r²SCAN+rVV10, optB88-vdW and RPBE. The precursor's carbon has no sink in the model's main runs, so any that stays shuts the face, and limits the growth by assumption. A lack of deposition by the precursor alone, or a window's upper end, is therefore no sign that it's stable. In the other limit, if its carbon can also become graphite with no barrier, which may be too easy, the precursor alone first goes on depositing at 375 °C in rev-vdW-DF2. Only bare C atoms and chains become graphite, so any other fragments can jam the face, and delay that by over 100 K."}, {"member": "CH3CH(CH3)OH", "note": "None up to 923 K in rev-vdW-DF2, r²SCAN+rVV10, optB88-vdW and RPBE. The cycles already deposit from 923 K in optB88-vdW (solid C), and only the favouring of that solid keeps this from counting. How much of it would form wasn't calculated. The precursor's carbon has no sink in the model's main runs, so any that stays shuts the face, and limits the growth by assumption. A lack of deposition by the precursor alone, or a window's upper end, is therefore no sign that it's stable. In the other limit, if its carbon can also become graphite with no barrier, which may be too easy, the precursor alone first goes on depositing at 375 °C in rev-vdW-DF2. Only bare C atoms and chains become graphite, so any other fragments can jam the face, and delay that by over 100 K."}, {"member": "CH3CH2I and then H2", "note": "None up to 923 K in RPBE. With shared crowding, 623 K. The cycles already deposit from 498 K in rev-vdW-DF2 (solid C) and 498 K in optB88-vdW (solid C), and only the favouring of that solid keeps this from counting. How much of it would form wasn't calculated. At 350 °C rev-vdW-DF2 favours solid C after Rh(cod)Cp, by 1.00 eV an atom; and C after CH3CH2I, by 0.95 eV an atom. The model keeps such atoms on top, for another dose to remove, so a real film may be less pure, or that solid. The precursor's carbon has no sink in the model's main runs, so any that stays shuts the face, and limits the growth by assumption. A lack of deposition by the precursor alone, or a window's upper end, is therefore no sign that it's stable. In the other limit, if its carbon can also become graphite with no barrier, which may be too easy, the precursor alone first goes on depositing at 375 °C in rev-vdW-DF2. Only bare C atoms and chains become graphite, so any other fragments can jam the face, and delay that by over 100 K. At 175 to 200 °C in r²SCAN+rVV10 the cycles don't settle, but swing, and their mean is given. Such swings need the model's uniform layer, and may not be real.", "rev-vdW-DF2": 573.0, "r²SCAN+rVV10": 498.0, "optB88-vdW": 598.0}, {"member": "CH3CH2OH", "note": "None up to 923 K in rev-vdW-DF2, r²SCAN+rVV10, optB88-vdW and RPBE. The cycles already deposit from 923 K in optB88-vdW (solid C), and only the favouring of that solid keeps this from counting. How much of it would form wasn't calculated. The precursor's carbon has no sink in the model's main runs, so any that stays shuts the face, and limits the growth by assumption. A lack of deposition by the precursor alone, or a window's upper end, is therefore no sign that it's stable. In the other limit, if its carbon can also become graphite with no barrier, which may be too easy, the precursor alone first goes on depositing at 375 °C in rev-vdW-DF2. Only bare C atoms and chains become graphite, so any other fragments can jam the face, and delay that by over 100 K."}, {"member": "CH3OH", "note": "None up to 923 K in rev-vdW-DF2, r²SCAN+rVV10, optB88-vdW and RPBE. The cycles already deposit from 898 K in optB88-vdW (solid C), and only the favouring of that solid keeps this from counting. How much of it would form wasn't calculated. The precursor's carbon has no sink in the model's main runs, so any that stays shuts the face, and limits the growth by assumption. A lack of deposition by the precursor alone, or a window's upper end, is therefore no sign that it's stable. In the other limit, if its carbon can also become graphite with no barrier, which may be too easy, the precursor alone first goes on depositing at 375 °C in rev-vdW-DF2. Only bare C atoms and chains become graphite, so any other fragments can jam the face, and delay that by over 100 K."}, {"member": "H2", "note": "None up to 923 K in RPBE. With shared crowding, 623 K. The cycles already deposit from 498 K in rev-vdW-DF2 (solid C), 473 K in r²SCAN+rVV10 (solid C) and 498 K in optB88-vdW (solid C), and only the favouring of that solid keeps this from counting. How much of it would form wasn't calculated. At 350 °C rev-vdW-DF2 favours solid C after Rh(cod)Cp, by 1.00 eV an atom. The model keeps such atoms on top, for another dose to remove, so a real film may be less pure, or that solid. The precursor's carbon has no sink in the model's main runs, so any that stays shuts the face, and limits the growth by assumption. A lack of deposition by the precursor alone, or a window's upper end, is therefore no sign that it's stable. In the other limit, if its carbon can also become graphite with no barrier, which may be too easy, the precursor alone first goes on depositing at 375 °C in rev-vdW-DF2. Only bare C atoms and chains become graphite, so any other fragments can jam the face, and delay that by over 100 K. At 175 to 225 °C in r²SCAN+rVV10 the cycles don't settle, but swing, and their mean is given. Such swings need the model's uniform layer, and may not be real.", "rev-vdW-DF2": 573.0, "r²SCAN+rVV10": 498.0, "optB88-vdW": 598.0}, {"member": "H2O", "note": "None up to 923 K in RPBE. With shared crowding, 898 K. The cycles already deposit from 598 K in rev-vdW-DF2 (solid C), 648 K in r²SCAN+rVV10 (solid C) and 623 K in optB88-vdW (solid C), and only the favouring of that solid keeps this from counting. How much of it would form wasn't calculated. At 400 °C rev-vdW-DF2 favours solid C after Rh(cod)Cp, by 0.82 eV an atom. The model keeps such atoms on top, for another dose to remove, so a real film may be less pure, or that solid. The precursor's carbon has no sink in the model's main runs, so any that stays shuts the face, and limits the growth by assumption. A lack of deposition by the precursor alone, or a window's upper end, is therefore no sign that it's stable. In the other limit, if its carbon can also become graphite with no barrier, which may be too easy, the precursor alone first goes on depositing at 375 °C in rev-vdW-DF2. Only bare C atoms and chains become graphite, so any other fragments can jam the face, and delay that by over 100 K. At 350 °C in rev-vdW-DF2; 325 to 375 °C in optB88-vdW the cycles don't settle, but swing, and their mean is given. Such swings need the model's uniform layer, and may not be real.", "rev-vdW-DF2": 648.0, "r²SCAN+rVV10": 673.0, "optB88-vdW": 673.0}, {"member": "H2O2", "note": "None up to 923 K in RPBE. With shared crowding, 723 K. The cycles already deposit from 448 K in rev-vdW-DF2 (solid C), 498 K in r²SCAN+rVV10 (solid C) and 473 K in optB88-vdW (solid C), and only the favouring of that solid keeps this from counting. How much of it would form wasn't calculated. At 325 °C rev-vdW-DF2 favours solid C after Rh(cod)Cp, by 0.73 eV an atom; and RhO2 after H2O2, by 0.10 eV an atom. The model keeps such atoms on top, for another dose to remove, so a real film may be less pure, or that solid. Its outcome depends on steps whose tops weren't found. The precursor's carbon has no sink in the model's main runs, so any that stays shuts the face, and limits the growth by assumption. A lack of deposition by the precursor alone, or a window's upper end, is therefore no sign that it's stable. In the other limit, if its carbon can also become graphite with no barrier, which may be too easy, the precursor alone first goes on depositing at 375 °C in rev-vdW-DF2. Only bare C atoms and chains become graphite, so any other fragments can jam the face, and delay that by over 100 K. At 200 °C in rev-vdW-DF2 the cycles don't settle, but swing, and their mean is given. Such swings need the model's uniform layer, and may not be real.", "rev-vdW-DF2": 498.0, "r²SCAN+rVV10": 548.0, "optB88-vdW": 498.0}, {"member": "HCHO", "note": "None up to 923 K in rev-vdW-DF2, r²SCAN+rVV10, optB88-vdW and RPBE. The cycles already deposit from 898 K in optB88-vdW (solid C), and only the favouring of that solid keeps this from counting. How much of it would form wasn't calculated. The precursor's carbon has no sink in the model's main runs, so any that stays shuts the face, and limits the growth by assumption. A lack of deposition by the precursor alone, or a window's upper end, is therefore no sign that it's stable. In the other limit, if its carbon can also become graphite with no barrier, which may be too easy, the precursor alone first goes on depositing at 375 °C in rev-vdW-DF2. Only bare C atoms and chains become graphite, so any other fragments can jam the face, and delay that by over 100 K."}, {"member": "HCOOH", "note": "None up to 923 K in RPBE. With shared crowding, 698 K. The cycles already deposit from 698 K in rev-vdW-DF2 (solid C) and 748 K in r²SCAN+rVV10 (solid C), and only the favouring of that solid keeps this from counting. How much of it would form wasn't calculated. The precursor's carbon has no sink in the model's main runs, so any that stays shuts the face, and limits the growth by assumption. A lack of deposition by the precursor alone, or a window's upper end, is therefore no sign that it's stable. In the other limit, if its carbon can also become graphite with no barrier, which may be too easy, the precursor alone first goes on depositing at 375 °C in rev-vdW-DF2. Only bare C atoms and chains become graphite, so any other fragments can jam the face, and delay that by over 100 K.", "rev-vdW-DF2": 723.0, "r²SCAN+rVV10": 773.0, "optB88-vdW": 698.0}, {"member": "HI and then H2", "note": "None up to 923 K in RPBE. With shared crowding, 623 K. The cycles already deposit from 498 K in rev-vdW-DF2 (solid C) and 498 K in optB88-vdW (solid C), and only the favouring of that solid keeps this from counting. How much of it would form wasn't calculated. At 350 °C rev-vdW-DF2 favours solid C after Rh(cod)Cp, by 1.00 eV an atom; and C after HI, by 0.78 eV an atom. The model keeps such atoms on top, for another dose to remove, so a real film may be less pure, or that solid. The precursor's carbon has no sink in the model's main runs, so any that stays shuts the face, and limits the growth by assumption. A lack of deposition by the precursor alone, or a window's upper end, is therefore no sign that it's stable. In the other limit, if its carbon can also become graphite with no barrier, which may be too easy, the precursor alone first goes on depositing at 375 °C in rev-vdW-DF2. Only bare C atoms and chains become graphite, so any other fragments can jam the face, and delay that by over 100 K. At 150 °C in rev-vdW-DF2; 175 °C in r²SCAN+rVV10 the cycles don't settle, but swing, and their mean is given. Such swings need the model's uniform layer, and may not be real.", "rev-vdW-DF2": 573.0, "r²SCAN+rVV10": 498.0, "optB88-vdW": 598.0}, {"member": "N2H4", "note": "None up to 923 K in RPBE. With shared crowding, 773 K. The cycles already deposit from 598 K in rev-vdW-DF2 (solid C), 623 K in r²SCAN+rVV10 (solid C) and 623 K in optB88-vdW (solid C), and only the favouring of that solid keeps this from counting. How much of it would form wasn't calculated. At 400 °C rev-vdW-DF2 favours solid C after Rh(cod)Cp, by 0.82 eV an atom. The model keeps such atoms on top, for another dose to remove, so a real film may be less pure, or that solid. The precursor's carbon has no sink in the model's main runs, so any that stays shuts the face, and limits the growth by assumption. A lack of deposition by the precursor alone, or a window's upper end, is therefore no sign that it's stable. In the other limit, if its carbon can also become graphite with no barrier, which may be too easy, the precursor alone first goes on depositing at 375 °C in rev-vdW-DF2. Only bare C atoms and chains become graphite, so any other fragments can jam the face, and delay that by over 100 K. At 300 to 350 °C in rev-vdW-DF2; 350 to 375 °C in r²SCAN+rVV10; 325 to 375 °C in optB88-vdW the cycles don't settle, but swing, and their mean is given. Such swings need the model's uniform layer, and may not be real.", "rev-vdW-DF2": 648.0, "r²SCAN+rVV10": 648.0, "optB88-vdW": 648.0}, {"member": "N2O", "note": "None up to 923 K in RPBE. With shared crowding, 698 K. The cycles already deposit from 498 K in rev-vdW-DF2 (solid C), 548 K in r²SCAN+rVV10 (solid C) and 473 K in optB88-vdW (solid C), and only the favouring of that solid keeps this from counting. How much of it would form wasn't calculated. At 350 °C rev-vdW-DF2 favours solid C after Rh(cod)Cp, by 0.73 eV an atom; and RhO2 after N2O, by 0.07 eV an atom. The model keeps such atoms on top, for another dose to remove, so a real film may be less pure, or that solid. The precursor's carbon has no sink in the model's main runs, so any that stays shuts the face, and limits the growth by assumption. A lack of deposition by the precursor alone, or a window's upper end, is therefore no sign that it's stable. In the other limit, if its carbon can also become graphite with no barrier, which may be too easy, the precursor alone first goes on depositing at 375 °C in rev-vdW-DF2. Only bare C atoms and chains become graphite, so any other fragments can jam the face, and delay that by over 100 K. At 250 °C in r²SCAN+rVV10 the cycles don't settle, but swing, and their mean is given. Such swings need the model's uniform layer, and may not be real.", "rev-vdW-DF2": 548.0, "r²SCAN+rVV10": 598.0, "optB88-vdW": 523.0}, {"member": "NH3", "note": "None up to 923 K in RPBE. With shared crowding, none. The cycles already deposit from 598 K in rev-vdW-DF2 (solid C), 648 K in r²SCAN+rVV10 (solid C) and 623 K in optB88-vdW (solid C), and only the favouring of that solid keeps this from counting. How much of it would form wasn't calculated. At 400 °C rev-vdW-DF2 favours solid C after Rh(cod)Cp, by 0.82 eV an atom. The model keeps such atoms on top, for another dose to remove, so a real film may be less pure, or that solid. The precursor's carbon has no sink in the model's main runs, so any that stays shuts the face, and limits the growth by assumption. A lack of deposition by the precursor alone, or a window's upper end, is therefore no sign that it's stable. In the other limit, if its carbon can also become graphite with no barrier, which may be too easy, the precursor alone first goes on depositing at 375 °C in rev-vdW-DF2. Only bare C atoms and chains become graphite, so any other fragments can jam the face, and delay that by over 100 K. At 325 °C in rev-vdW-DF2; 375 °C in r²SCAN+rVV10; 350 to 375 °C in optB88-vdW the cycles don't settle, but swing, and their mean is given. Such swings need the model's uniform layer, and may not be real.", "rev-vdW-DF2": 648.0, "r²SCAN+rVV10": 673.0, "optB88-vdW": 673.0}, {"member": "NH3 and then H2", "note": "None up to 923 K in RPBE. With shared crowding, 623 K. The cycles already deposit from 498 K in rev-vdW-DF2 (solid C) and 498 K in optB88-vdW (solid C), and only the favouring of that solid keeps this from counting. How much of it would form wasn't calculated. At 350 °C rev-vdW-DF2 favours solid C after Rh(cod)Cp, by 1.00 eV an atom; and C after NH3, by 0.87 eV an atom. The model keeps such atoms on top, for another dose to remove, so a real film may be less pure, or that solid. The precursor's carbon has no sink in the model's main runs, so any that stays shuts the face, and limits the growth by assumption. A lack of deposition by the precursor alone, or a window's upper end, is therefore no sign that it's stable. In the other limit, if its carbon can also become graphite with no barrier, which may be too easy, the precursor alone first goes on depositing at 375 °C in rev-vdW-DF2. Only bare C atoms and chains become graphite, so any other fragments can jam the face, and delay that by over 100 K. At 175 to 200 °C in r²SCAN+rVV10 the cycles don't settle, but swing, and their mean is given. Such swings need the model's uniform layer, and may not be real.", "rev-vdW-DF2": 573.0, "r²SCAN+rVV10": 498.0, "optB88-vdW": 598.0}, {"member": "O2", "note": "None up to 923 K in RPBE. With shared crowding, 723 K. The cycles already deposit from 473 K in r²SCAN+rVV10 (solid C), and only the favouring of that solid keeps this from counting. How much of it would form wasn't calculated. At 300 °C rev-vdW-DF2 favours solid C after Rh(cod)Cp, by 0.87 eV an atom; and RhO2 after O2, by 0.40 eV an atom. The model keeps such atoms on top, for another dose to remove, so a real film may be less pure, or that solid. The precursor's carbon has no sink in the model's main runs, so any that stays shuts the face, and limits the growth by assumption. A lack of deposition by the precursor alone, or a window's upper end, is therefore no sign that it's stable. In the other limit, if its carbon can also become graphite with no barrier, which may be too easy, the precursor alone first goes on depositing at 375 °C in rev-vdW-DF2. Only bare C atoms and chains become graphite, so any other fragments can jam the face, and delay that by over 100 K. RhO2 leaves as fast as its vapour pressure in the model allows at 350 to 400 °C in RPBE. That rate is an upper bound, and the pressure can be several powers of ten off, so any etching, onset or end of growth there is unsure. Up to 400 °C the film is etched as RhO2 in only some functionals (375 to 400 °C in RPBE), so that may be their error. At 375 °C that gas's vapour pressure is about 1e-17 Pa in rev-vdW-DF2, 1e-23 Pa in r²SCAN+rVV10, 1e-18 Pa in optB88-vdW and 1e-5 Pa in RPBE.", "rev-vdW-DF2": 473.0, "r²SCAN+rVV10": 498.0, "optB88-vdW": 498.0}, {"member": "O2 and then CH3OH", "note": "None up to 923 K in RPBE. With shared crowding, 698 K. The cycles already deposit from 448 K in r²SCAN+rVV10 (solid C) and 423 K in optB88-vdW (solid C), and only the favouring of that solid keeps this from counting. How much of it would form wasn't calculated. At 300 °C rev-vdW-DF2 favours solid C after Rh(cod)Cp, by 0.90 eV an atom; and RhO2 after O2, by 0.40 eV an atom; and C after CH3OH, by 0.21 eV an atom. The model keeps such atoms on top, for another dose to remove, so a real film may be less pure, or that solid. The precursor's carbon has no sink in the model's main runs, so any that stays shuts the face, and limits the growth by assumption. A lack of deposition by the precursor alone, or a window's upper end, is therefore no sign that it's stable. In the other limit, if its carbon can also become graphite with no barrier, which may be too easy, the precursor alone first goes on depositing at 375 °C in rev-vdW-DF2. Only bare C atoms and chains become graphite, so any other fragments can jam the face, and delay that by over 100 K. RhO2 leaves as fast as its vapour pressure in the model allows at 350 to 400 °C in RPBE. That rate is an upper bound, and the pressure can be several powers of ten off, so any etching, onset or end of growth there is unsure. Up to 400 °C the film is etched as RhO2 in only some functionals (375 to 400 °C in RPBE), so that may be their error. At 375 °C that gas's vapour pressure is about 1e-17 Pa in rev-vdW-DF2, 1e-23 Pa in r²SCAN+rVV10, 1e-18 Pa in optB88-vdW and 1e-5 Pa in RPBE.", "rev-vdW-DF2": 448.0, "r²SCAN+rVV10": 498.0, "optB88-vdW": 473.0}, {"member": "O2 and then H2", "note": "None up to 923 K in RPBE. With shared crowding, 573 K. At 300 °C rev-vdW-DF2 favours solid C after Rh(cod)Cp, by 0.87 eV an atom; and RhO2 after O2, by 0.40 eV an atom. The model keeps such atoms on top, for another dose to remove, so a real film may be less pure, or that solid. The precursor's carbon has no sink in the model's main runs, so any that stays shuts the face, and limits the growth by assumption. A lack of deposition by the precursor alone, or a window's upper end, is therefore no sign that it's stable. In the other limit, if its carbon can also become graphite with no barrier, which may be too easy, the precursor alone first goes on depositing at 375 °C in rev-vdW-DF2. Only bare C atoms and chains become graphite, so any other fragments can jam the face, and delay that by over 100 K. RhO2 leaves as fast as its vapour pressure in the model allows at 350 to 400 °C in RPBE. That rate is an upper bound, and the pressure can be several powers of ten off, so any etching, onset or end of growth there is unsure. At 150 °C in optB88-vdW the cycles don't settle, but swing, and their mean is given. Such swings need the model's uniform layer, and may not be real. Up to 400 °C the film is etched as RhO2 in only some functionals (375 to 400 °C in RPBE), so that may be their error. At 375 °C that gas's vapour pressure is about 1e-17 Pa in rev-vdW-DF2, 1e-23 Pa in r²SCAN+rVV10, 1e-18 Pa in optB88-vdW and 1e-5 Pa in RPBE.", "rev-vdW-DF2": 448.0, "r²SCAN+rVV10": 448.0, "optB88-vdW": 423.0}, {"member": "O2 and then NH3", "note": "None up to 923 K in RPBE. With shared crowding, 648 K. The cycles already deposit from 473 K in r²SCAN+rVV10 (solid C), and only the favouring of that solid keeps this from counting. How much of it would form wasn't calculated. At 300 °C rev-vdW-DF2 favours solid C after Rh(cod)Cp, by 0.87 eV an atom; and RhO2 after O2, by 0.40 eV an atom; and RhO2 after NH3, by 0.39 eV an atom. The model keeps such atoms on top, for another dose to remove, so a real film may be less pure, or that solid. The precursor's carbon has no sink in the model's main runs, so any that stays shuts the face, and limits the growth by assumption. A lack of deposition by the precursor alone, or a window's upper end, is therefore no sign that it's stable. In the other limit, if its carbon can also become graphite with no barrier, which may be too easy, the precursor alone first goes on depositing at 375 °C in rev-vdW-DF2. Only bare C atoms and chains become graphite, so any other fragments can jam the face, and delay that by over 100 K. RhO2 leaves as fast as its vapour pressure in the model allows at 350 to 400 °C in RPBE. That rate is an upper bound, and the pressure can be several powers of ten off, so any etching, onset or end of growth there is unsure. Up to 400 °C the film is etched as RhO2 in only some functionals (375 to 400 °C in RPBE), so that may be their error. At 375 °C that gas's vapour pressure is about 1e-17 Pa in rev-vdW-DF2, 1e-23 Pa in r²SCAN+rVV10, 1e-18 Pa in optB88-vdW and 1e-5 Pa in RPBE.", "rev-vdW-DF2": 473.0, "r²SCAN+rVV10": 498.0, "optB88-vdW": 498.0}, {"member": "O3", "note": "None up to 923 K in RPBE. With shared crowding, 823 K. The cycles already deposit from 523 K in r²SCAN+rVV10 (solid Rh2O3), and only the favouring of that solid keeps this from counting. How much of it would form wasn't calculated. At 325 °C rev-vdW-DF2 favours solid C after Rh(cod)Cp, by 0.88 eV an atom; and RhO2 after O3, by 1.15 eV an atom. The model keeps such atoms on top, for another dose to remove, so a real film may be less pure, or that solid. The precursor's carbon has no sink in the model's main runs, so any that stays shuts the face, and limits the growth by assumption. A lack of deposition by the precursor alone, or a window's upper end, is therefore no sign that it's stable. In the other limit, if its carbon can also become graphite with no barrier, which may be too easy, the precursor alone first goes on depositing at 375 °C in rev-vdW-DF2. Only bare C atoms and chains become graphite, so any other fragments can jam the face, and delay that by over 100 K. RhO2 leaves as fast as its vapour pressure in the model allows at 350 °C in RPBE. That rate is an upper bound, and the pressure can be several powers of ten off, so any etching, onset or end of growth there is unsure.", "rev-vdW-DF2": 523.0, "r²SCAN+rVV10": 548.0, "optB88-vdW": 523.0}, {"member": "O3 and then H2", "note": "None up to 923 K in RPBE. With shared crowding, 598 K. At 300 °C rev-vdW-DF2 favours solid C after Rh(cod)Cp, by 0.87 eV an atom; and RhO2 after O3, by 1.18 eV an atom. The model keeps such atoms on top, for another dose to remove, so a real film may be less pure, or that solid. The precursor's carbon has no sink in the model's main runs, so any that stays shuts the face, and limits the growth by assumption. A lack of deposition by the precursor alone, or a window's upper end, is therefore no sign that it's stable. In the other limit, if its carbon can also become graphite with no barrier, which may be too easy, the precursor alone first goes on depositing at 375 °C in rev-vdW-DF2. Only bare C atoms and chains become graphite, so any other fragments can jam the face, and delay that by over 100 K. At 150 °C in rev-vdW-DF2; 150 °C in optB88-vdW the cycles don't settle, but swing, and their mean is given. Such swings need the model's uniform layer, and may not be real.", "rev-vdW-DF2": 448.0, "r²SCAN+rVV10": 448.0, "optB88-vdW": 423.0}, {"member": "chd", "note": "None up to 923 K in rev-vdW-DF2, r²SCAN+rVV10, optB88-vdW and RPBE. The precursor's carbon has no sink in the model's main runs, so any that stays shuts the face, and limits the growth by assumption. A lack of deposition by the precursor alone, or a window's upper end, is therefore no sign that it's stable. In the other limit, if its carbon can also become graphite with no barrier, which may be too easy, the precursor alone first goes on depositing at 375 °C in rev-vdW-DF2. Only bare C atoms and chains become graphite, so any other fragments can jam the face, and delay that by over 100 K."}], "agreement": {"margin": 25.0, "all methods": {"on_each_member's_sign": {"agree": 16, "disagree": 0}, "on_each_pair's_order": {"agree": 65, "disagree": 12, "too_close_to_tell": 43}}, "r²SCAN+rVV10 against rev-vdW-DF2": {"on_each_member's_sign": {"agree": 16, "disagree": 0}, "on_each_pair's_order": {"agree": 73, "disagree": 8, "too_close_to_tell": 39}, "mean_difference": 1.56, "mean_absolute_difference_as_percent_of_the_mean_size": 7.1, "mean_absolute_difference_in_changes_between_members_as_percent_of_their_mean_size": 54.3}, "optB88-vdW against rev-vdW-DF2": {"on_each_member's_sign": {"agree": 16, "disagree": 0}, "on_each_pair's_order": {"agree": 85, "disagree": 0, "too_close_to_tell": 35}, "mean_difference": 7.81, "mean_absolute_difference_as_percent_of_the_mean_size": 3.7, "mean_absolute_difference_in_changes_between_members_as_percent_of_their_mean_size": 23.6}}}, {"quantity": "the width of the film's window of self-limited growth up to 400 °C, in K (25 for each temperature in it)", "methods_and_checks": ["Our own mean-field simulations of thermal ALD on one face of the film, every 25 °C from 50 to 650 °C, with rate constants from plane-wave DFT: rev-vdW-DF2's structures and vibrations, and each functional's single points. Doses are 10 Pa of the precursor for 2 s and 100 Pa of each co-reactant for 10 s. optB88-vdW is close kin to rev-vdW-DF2, and RPBE has no dispersion, which can give a molecule a false barrier to landing. The model has only the film's own surface and buries free carbon only where a quantity says so, so it can miss the decomposition that ends a real window. It assumes that by-products never return, so that an uphill cycle can run, that a dose of Si or B limits itself, and that just one layer of a compound film can react in a cycle, and mixes freely. It also assumes that H and a co-reactant's own species don't crowd the precursor's, though in DFT's layers they do. Many windows rest on that, so a note gives rev-vdW-DF2's value with shared crowding where it differs. Each cycle has its own list of steps, whose choice can change a carbon-bearing precursor's growth hundreds of times, and decide whether there is any. A full layer can jam, since a step's products need their whole size in it, which can give a false lack of growth. Growth can be very sensitive to those sizes: making one residue 7% smaller cut one cycle's a hundredfold, and giving fragments that differ only in H their own sizes, in place of one, moved some onsets by over 200 K, in several functionals alike. Growth counts as the film's where it's near its composition, the precursor doesn't go on depositing with its residues, and no one foreign solid stays favoured, with over one atom a nm² of its foreign elements on the face, through all the doses (in unlimited growth, the precursor's) of the last cycle, or of most of the last ones where they swing. One usually is after some dose, so a real film may be impure. Growth doesn't count as self-limited where a longer dose of the precursor, or of a co-reactant with Al or Zn, was found to raise the deposit steeply, to several layers. All four functionals put every checked deposition from a halide, a carbonyl or RuO4 too far uphill, by about half of its enthalpy's mean size, so a lack of growth, or etching, may be false even where they agree. This model missed our pass mark against published processes (70% of each outcome right, and temperatures within 50 K, better than guessing their median and 75% in order). So did an earlier version, whose cases guided its changes. It ran at its own doses, on flat faces, and is fitted to no case, but wasn't built blind to any. Growth counted, self-limited or not, at any temperature that the paper tried, unless one foreign solid stayed favoured. The figures are rev-vdW-DF2's. Its new cases are too few for a pass. Of 6 processes that grew the metal, it grew it in 3, but all of those are just old cases with one more dose. In 6 that grew an oxide or a nitride, it grew no metal, but nothing else either. For 7 precursors, its temperatures of decomposition were a mean 219 K from the published ones (42% of the absolute temperature; +162 K with its sign), or 120 K (23%; +40 K) if their carbon can become graphite, against 85 K for guessing their median. Many of the published ones are only upper bounds, and one is disputed. On the old cases, which are no test of the changes, it grew the metal in 19 of the 24 that did (RPBE in 4, and rev-vdW-DF2 in 2 if every adsorbate crowds every other), and wrongly in 3 of the 11 that didn't. It was off by 78 K (16%; +58 K) in 18 lowest reported temperatures of growth, against 47 K for guessing, and by 267 K (50%; +255 K) in 8 of decomposition, or 126 K (24%; +37 K) with graphite, against 86 K. Temperatures outside 50 to 650 °C count as those ends, and without graphite 9 of the 15 precursors didn't decompose below 650 °C. Most of the processes that grew the metal burn the ligands of Ru, Rh or Ir, and none confirms the model's growth from a chloride, or of a silicide or an aluminide. The model also missed our pass mark on published processes for Co, Cu, Ni, Pt, W and four nitrides, with no silicide or aluminide among them. They were listed beforehand, but the model was then changed after runs on closely related cycles, and a few weren't calculated. In rev-vdW-DF2 it grew the metal in 13 of 15 that did (7 if every adsorbate crowds every other, and 4 in RPBE), though two of those were only a Cu precursor's own decomposition. The count stayed at 13 until more of nitrogen's steps were added, which made it 14, but that came after these results had been seen, so the gain is no test. It grew the metal in just 2 of 12 more that had been set aside as poorer tests. It grew a conducting nitride in 2 of 10 that did, and only from 450 °C. Of 28 that gave an oxide, another nitride or nothing, it wrongly grew the conductor in 11 (4 with that crowding), and nothing in 14. With O₂ or O₃ as the only co-reactant, all 12 processes of Co, Cu, Ni and W really gave oxides, but it gave the metal in 7. It was off by a mean 122 K (23% of the absolute temperature; +89 K with its sign) in 11 lowest reported temperatures of growth, most of all on the nitrides, against 79 K for guessing their median. In 11 temperatures of decomposition, many only bounds and none on Cu or Ni, it was off by 264 K (51%; +264 K), or 135 K (26%; +84 K) with graphite, against 66 K. Those figures count as 650 °C the 2 that didn't grow below that, and the 7 that didn't decompose (1 with graphite)."], "members": [{"member": "(CH3)2NNH2", "note": "The precursor's carbon has no sink in the model's main runs, so any that stays shuts the face, and limits the growth by assumption. A lack of deposition by the precursor alone, or a window's upper end, is therefore no sign that it's stable. In the other limit, if its carbon can also become graphite with no barrier, which may be too easy, the precursor alone first goes on depositing at 375 °C in rev-vdW-DF2. Only bare C atoms and chains become graphite, so any other fragments can jam the face, and delay that by over 100 K.", "rev-vdW-DF2": 0.0, "r²SCAN+rVV10": 0.0, "optB88-vdW": 0.0, "RPBE": 0.0}, {"member": "(CH3)3CNH2", "note": "The precursor's carbon has no sink in the model's main runs, so any that stays shuts the face, and limits the growth by assumption. A lack of deposition by the precursor alone, or a window's upper end, is therefore no sign that it's stable. In the other limit, if its carbon can also become graphite with no barrier, which may be too easy, the precursor alone first goes on depositing at 375 °C in rev-vdW-DF2. Only bare C atoms and chains become graphite, so any other fragments can jam the face, and delay that by over 100 K.", "rev-vdW-DF2": 0.0, "r²SCAN+rVV10": 0.0, "optB88-vdW": 0.0, "RPBE": 0.0}, {"member": "CH3CH(CH3)OH", "note": "The precursor's carbon has no sink in the model's main runs, so any that stays shuts the face, and limits the growth by assumption. A lack of deposition by the precursor alone, or a window's upper end, is therefore no sign that it's stable. In the other limit, if its carbon can also become graphite with no barrier, which may be too easy, the precursor alone first goes on depositing at 375 °C in rev-vdW-DF2. Only bare C atoms and chains become graphite, so any other fragments can jam the face, and delay that by over 100 K.", "rev-vdW-DF2": 0.0, "r²SCAN+rVV10": 0.0, "optB88-vdW": 0.0, "RPBE": 0.0}, {"member": "CH3CH2I and then H2", "note": "With shared crowding, 75 K. The precursor's own deposition leaves 75 K of rev-vdW-DF2's window if its carbon can also become graphite with no barrier. At 350 °C rev-vdW-DF2 favours solid C after Rh(cod)Cp, by 1.00 eV an atom; and C after CH3CH2I, by 0.95 eV an atom. The model keeps such atoms on top, for another dose to remove, so a real film may be less pure, or that solid. The precursor's carbon has no sink in the model's main runs, so any that stays shuts the face, and limits the growth by assumption. A lack of deposition by the precursor alone, or a window's upper end, is therefore no sign that it's stable. In the other limit, if its carbon can also become graphite with no barrier, which may be too easy, the precursor alone first goes on depositing at 375 °C in rev-vdW-DF2. Only bare C atoms and chains become graphite, so any other fragments can jam the face, and delay that by over 100 K. At 175 to 200 °C in r²SCAN+rVV10 the cycles don't settle, but swing, and their mean is given. Such swings need the model's uniform layer, and may not be real.", "rev-vdW-DF2": 125.0, "r²SCAN+rVV10": 200.0, "optB88-vdW": 100.0, "RPBE": 0.0}, {"member": "CH3CH2OH", "note": "The precursor's carbon has no sink in the model's main runs, so any that stays shuts the face, and limits the growth by assumption. A lack of deposition by the precursor alone, or a window's upper end, is therefore no sign that it's stable. In the other limit, if its carbon can also become graphite with no barrier, which may be too easy, the precursor alone first goes on depositing at 375 °C in rev-vdW-DF2. Only bare C atoms and chains become graphite, so any other fragments can jam the face, and delay that by over 100 K.", "rev-vdW-DF2": 0.0, "r²SCAN+rVV10": 0.0, "optB88-vdW": 0.0, "RPBE": 0.0}, {"member": "CH3OH", "note": "The precursor's carbon has no sink in the model's main runs, so any that stays shuts the face, and limits the growth by assumption. A lack of deposition by the precursor alone, or a window's upper end, is therefore no sign that it's stable. In the other limit, if its carbon can also become graphite with no barrier, which may be too easy, the precursor alone first goes on depositing at 375 °C in rev-vdW-DF2. Only bare C atoms and chains become graphite, so any other fragments can jam the face, and delay that by over 100 K.", "rev-vdW-DF2": 0.0, "r²SCAN+rVV10": 0.0, "optB88-vdW": 0.0, "RPBE": 0.0}, {"member": "H2", "note": "With shared crowding, 75 K. The precursor's own deposition leaves 75 K of rev-vdW-DF2's window if its carbon can also become graphite with no barrier. At 350 °C rev-vdW-DF2 favours solid C after Rh(cod)Cp, by 1.00 eV an atom. The model keeps such atoms on top, for another dose to remove, so a real film may be less pure, or that solid. The precursor's carbon has no sink in the model's main runs, so any that stays shuts the face, and limits the growth by assumption. A lack of deposition by the precursor alone, or a window's upper end, is therefore no sign that it's stable. In the other limit, if its carbon can also become graphite with no barrier, which may be too easy, the precursor alone first goes on depositing at 375 °C in rev-vdW-DF2. Only bare C atoms and chains become graphite, so any other fragments can jam the face, and delay that by over 100 K. At 175 to 225 °C in r²SCAN+rVV10 the cycles don't settle, but swing, and their mean is given. Such swings need the model's uniform layer, and may not be real.", "rev-vdW-DF2": 125.0, "r²SCAN+rVV10": 200.0, "optB88-vdW": 100.0, "RPBE": 0.0}, {"member": "H2O", "note": "With shared crowding, 0 K. The precursor's own deposition leaves 0 K of rev-vdW-DF2's window if its carbon can also become graphite with no barrier. At 400 °C rev-vdW-DF2 favours solid C after Rh(cod)Cp, by 0.82 eV an atom. The model keeps such atoms on top, for another dose to remove, so a real film may be less pure, or that solid. The precursor's carbon has no sink in the model's main runs, so any that stays shuts the face, and limits the growth by assumption. A lack of deposition by the precursor alone, or a window's upper end, is therefore no sign that it's stable. In the other limit, if its carbon can also become graphite with no barrier, which may be too easy, the precursor alone first goes on depositing at 375 °C in rev-vdW-DF2. Only bare C atoms and chains become graphite, so any other fragments can jam the face, and delay that by over 100 K. At 350 °C in rev-vdW-DF2; 325 to 375 °C in optB88-vdW the cycles don't settle, but swing, and their mean is given. Such swings need the model's uniform layer, and may not be real.", "rev-vdW-DF2": 50.0, "r²SCAN+rVV10": 25.0, "optB88-vdW": 25.0, "RPBE": 0.0}, {"member": "H2O2", "note": "With shared crowding, 0 K. The precursor's own deposition leaves 150 K of rev-vdW-DF2's window if its carbon can also become graphite with no barrier. At 325 °C rev-vdW-DF2 favours solid C after Rh(cod)Cp, by 0.73 eV an atom; and RhO2 after H2O2, by 0.10 eV an atom. The model keeps such atoms on top, for another dose to remove, so a real film may be less pure, or that solid. Its outcome depends on steps whose tops weren't found. The precursor's carbon has no sink in the model's main runs, so any that stays shuts the face, and limits the growth by assumption. A lack of deposition by the precursor alone, or a window's upper end, is therefore no sign that it's stable. In the other limit, if its carbon can also become graphite with no barrier, which may be too easy, the precursor alone first goes on depositing at 375 °C in rev-vdW-DF2. Only bare C atoms and chains become graphite, so any other fragments can jam the face, and delay that by over 100 K. At 200 °C in rev-vdW-DF2 the cycles don't settle, but swing, and their mean is given. Such swings need the model's uniform layer, and may not be real.", "rev-vdW-DF2": 200.0, "r²SCAN+rVV10": 150.0, "optB88-vdW": 200.0, "RPBE": 0.0}, {"member": "HCHO", "note": "The precursor's carbon has no sink in the model's main runs, so any that stays shuts the face, and limits the growth by assumption. A lack of deposition by the precursor alone, or a window's upper end, is therefore no sign that it's stable. In the other limit, if its carbon can also become graphite with no barrier, which may be too easy, the precursor alone first goes on depositing at 375 °C in rev-vdW-DF2. Only bare C atoms and chains become graphite, so any other fragments can jam the face, and delay that by over 100 K.", "rev-vdW-DF2": 0.0, "r²SCAN+rVV10": 0.0, "optB88-vdW": 0.0, "RPBE": 0.0}, {"member": "HCOOH", "note": "The precursor's carbon has no sink in the model's main runs, so any that stays shuts the face, and limits the growth by assumption. A lack of deposition by the precursor alone, or a window's upper end, is therefore no sign that it's stable. In the other limit, if its carbon can also become graphite with no barrier, which may be too easy, the precursor alone first goes on depositing at 375 °C in rev-vdW-DF2. Only bare C atoms and chains become graphite, so any other fragments can jam the face, and delay that by over 100 K.", "rev-vdW-DF2": 0.0, "r²SCAN+rVV10": 0.0, "optB88-vdW": 0.0, "RPBE": 0.0}, {"member": "HI and then H2", "note": "With shared crowding, 75 K. The precursor's own deposition leaves 75 K of rev-vdW-DF2's window if its carbon can also become graphite with no barrier. At 350 °C rev-vdW-DF2 favours solid C after Rh(cod)Cp, by 1.00 eV an atom; and C after HI, by 0.78 eV an atom. The model keeps such atoms on top, for another dose to remove, so a real film may be less pure, or that solid. The precursor's carbon has no sink in the model's main runs, so any that stays shuts the face, and limits the growth by assumption. A lack of deposition by the precursor alone, or a window's upper end, is therefore no sign that it's stable. In the other limit, if its carbon can also become graphite with no barrier, which may be too easy, the precursor alone first goes on depositing at 375 °C in rev-vdW-DF2. Only bare C atoms and chains become graphite, so any other fragments can jam the face, and delay that by over 100 K. At 150 °C in rev-vdW-DF2; 175 °C in r²SCAN+rVV10 the cycles don't settle, but swing, and their mean is given. Such swings need the model's uniform layer, and may not be real.", "rev-vdW-DF2": 125.0, "r²SCAN+rVV10": 200.0, "optB88-vdW": 100.0, "RPBE": 0.0}, {"member": "N2H4", "note": "With shared crowding, 0 K. The precursor's own deposition leaves 0 K of rev-vdW-DF2's window if its carbon can also become graphite with no barrier. At 400 °C rev-vdW-DF2 favours solid C after Rh(cod)Cp, by 0.82 eV an atom. The model keeps such atoms on top, for another dose to remove, so a real film may be less pure, or that solid. The precursor's carbon has no sink in the model's main runs, so any that stays shuts the face, and limits the growth by assumption. A lack of deposition by the precursor alone, or a window's upper end, is therefore no sign that it's stable. In the other limit, if its carbon can also become graphite with no barrier, which may be too easy, the precursor alone first goes on depositing at 375 °C in rev-vdW-DF2. Only bare C atoms and chains become graphite, so any other fragments can jam the face, and delay that by over 100 K. At 300 to 350 °C in rev-vdW-DF2; 350 to 375 °C in r²SCAN+rVV10; 325 to 375 °C in optB88-vdW the cycles don't settle, but swing, and their mean is given. Such swings need the model's uniform layer, and may not be real.", "rev-vdW-DF2": 50.0, "r²SCAN+rVV10": 50.0, "optB88-vdW": 50.0, "RPBE": 0.0}, {"member": "N2O", "note": "With shared crowding, 0 K. The precursor's own deposition leaves 100 K of rev-vdW-DF2's window if its carbon can also become graphite with no barrier. At 350 °C rev-vdW-DF2 favours solid C after Rh(cod)Cp, by 0.73 eV an atom; and RhO2 after N2O, by 0.07 eV an atom. The model keeps such atoms on top, for another dose to remove, so a real film may be less pure, or that solid. The precursor's carbon has no sink in the model's main runs, so any that stays shuts the face, and limits the growth by assumption. A lack of deposition by the precursor alone, or a window's upper end, is therefore no sign that it's stable. In the other limit, if its carbon can also become graphite with no barrier, which may be too easy, the precursor alone first goes on depositing at 375 °C in rev-vdW-DF2. Only bare C atoms and chains become graphite, so any other fragments can jam the face, and delay that by over 100 K. At 250 °C in r²SCAN+rVV10 the cycles don't settle, but swing, and their mean is given. Such swings need the model's uniform layer, and may not be real.", "rev-vdW-DF2": 150.0, "r²SCAN+rVV10": 100.0, "optB88-vdW": 175.0, "RPBE": 0.0}, {"member": "NH3", "note": "With shared crowding, 0 K. The precursor's own deposition leaves 0 K of rev-vdW-DF2's window if its carbon can also become graphite with no barrier. At 400 °C rev-vdW-DF2 favours solid C after Rh(cod)Cp, by 0.82 eV an atom. The model keeps such atoms on top, for another dose to remove, so a real film may be less pure, or that solid. The precursor's carbon has no sink in the model's main runs, so any that stays shuts the face, and limits the growth by assumption. A lack of deposition by the precursor alone, or a window's upper end, is therefore no sign that it's stable. In the other limit, if its carbon can also become graphite with no barrier, which may be too easy, the precursor alone first goes on depositing at 375 °C in rev-vdW-DF2. Only bare C atoms and chains become graphite, so any other fragments can jam the face, and delay that by over 100 K. At 325 °C in rev-vdW-DF2; 375 °C in r²SCAN+rVV10; 350 to 375 °C in optB88-vdW the cycles don't settle, but swing, and their mean is given. Such swings need the model's uniform layer, and may not be real.", "rev-vdW-DF2": 50.0, "r²SCAN+rVV10": 25.0, "optB88-vdW": 25.0, "RPBE": 0.0}, {"member": "NH3 and then H2", "note": "With shared crowding, 75 K. The precursor's own deposition leaves 75 K of rev-vdW-DF2's window if its carbon can also become graphite with no barrier. At 350 °C rev-vdW-DF2 favours solid C after Rh(cod)Cp, by 1.00 eV an atom; and C after NH3, by 0.87 eV an atom. The model keeps such atoms on top, for another dose to remove, so a real film may be less pure, or that solid. The precursor's carbon has no sink in the model's main runs, so any that stays shuts the face, and limits the growth by assumption. A lack of deposition by the precursor alone, or a window's upper end, is therefore no sign that it's stable. In the other limit, if its carbon can also become graphite with no barrier, which may be too easy, the precursor alone first goes on depositing at 375 °C in rev-vdW-DF2. Only bare C atoms and chains become graphite, so any other fragments can jam the face, and delay that by over 100 K. At 175 to 200 °C in r²SCAN+rVV10 the cycles don't settle, but swing, and their mean is given. Such swings need the model's uniform layer, and may not be real.", "rev-vdW-DF2": 125.0, "r²SCAN+rVV10": 200.0, "optB88-vdW": 100.0, "RPBE": 0.0}, {"member": "O2", "note": "With shared crowding, 0 K. The precursor's own deposition leaves 175 K of rev-vdW-DF2's window if its carbon can also become graphite with no barrier. At 300 °C rev-vdW-DF2 favours solid C after Rh(cod)Cp, by 0.87 eV an atom; and RhO2 after O2, by 0.40 eV an atom. The model keeps such atoms on top, for another dose to remove, so a real film may be less pure, or that solid. The precursor's carbon has no sink in the model's main runs, so any that stays shuts the face, and limits the growth by assumption. A lack of deposition by the precursor alone, or a window's upper end, is therefore no sign that it's stable. In the other limit, if its carbon can also become graphite with no barrier, which may be too easy, the precursor alone first goes on depositing at 375 °C in rev-vdW-DF2. Only bare C atoms and chains become graphite, so any other fragments can jam the face, and delay that by over 100 K. RhO2 leaves as fast as its vapour pressure in the model allows at 350 to 400 °C in RPBE. That rate is an upper bound, and the pressure can be several powers of ten off, so any etching, onset or end of growth there is unsure. Up to 400 °C the film is etched as RhO2 in only some functionals (375 to 400 °C in RPBE), so that may be their error. At 375 °C that gas's vapour pressure is about 1e-17 Pa in rev-vdW-DF2, 1e-23 Pa in r²SCAN+rVV10, 1e-18 Pa in optB88-vdW and 1e-5 Pa in RPBE.", "rev-vdW-DF2": 225.0, "r²SCAN+rVV10": 200.0, "optB88-vdW": 200.0, "RPBE": 0.0}, {"member": "O2 and then CH3OH", "note": "With shared crowding, 0 K. The precursor's own deposition leaves 200 K of rev-vdW-DF2's window if its carbon can also become graphite with no barrier. At 300 °C rev-vdW-DF2 favours solid C after Rh(cod)Cp, by 0.90 eV an atom; and RhO2 after O2, by 0.40 eV an atom; and C after CH3OH, by 0.21 eV an atom. The model keeps such atoms on top, for another dose to remove, so a real film may be less pure, or that solid. The precursor's carbon has no sink in the model's main runs, so any that stays shuts the face, and limits the growth by assumption. A lack of deposition by the precursor alone, or a window's upper end, is therefore no sign that it's stable. In the other limit, if its carbon can also become graphite with no barrier, which may be too easy, the precursor alone first goes on depositing at 375 °C in rev-vdW-DF2. Only bare C atoms and chains become graphite, so any other fragments can jam the face, and delay that by over 100 K. RhO2 leaves as fast as its vapour pressure in the model allows at 350 to 400 °C in RPBE. That rate is an upper bound, and the pressure can be several powers of ten off, so any etching, onset or end of growth there is unsure. Up to 400 °C the film is etched as RhO2 in only some functionals (375 to 400 °C in RPBE), so that may be their error. At 375 °C that gas's vapour pressure is about 1e-17 Pa in rev-vdW-DF2, 1e-23 Pa in r²SCAN+rVV10, 1e-18 Pa in optB88-vdW and 1e-5 Pa in RPBE.", "rev-vdW-DF2": 250.0, "r²SCAN+rVV10": 200.0, "optB88-vdW": 225.0, "RPBE": 0.0}, {"member": "O2 and then H2", "note": "With shared crowding, 125 K. The precursor's own deposition leaves 200 K of rev-vdW-DF2's window if its carbon can also become graphite with no barrier. At 300 °C rev-vdW-DF2 favours solid C after Rh(cod)Cp, by 0.87 eV an atom; and RhO2 after O2, by 0.40 eV an atom. The model keeps such atoms on top, for another dose to remove, so a real film may be less pure, or that solid. The precursor's carbon has no sink in the model's main runs, so any that stays shuts the face, and limits the growth by assumption. A lack of deposition by the precursor alone, or a window's upper end, is therefore no sign that it's stable. In the other limit, if its carbon can also become graphite with no barrier, which may be too easy, the precursor alone first goes on depositing at 375 °C in rev-vdW-DF2. Only bare C atoms and chains become graphite, so any other fragments can jam the face, and delay that by over 100 K. RhO2 leaves as fast as its vapour pressure in the model allows at 350 to 400 °C in RPBE. That rate is an upper bound, and the pressure can be several powers of ten off, so any etching, onset or end of growth there is unsure. At 150 °C in optB88-vdW the cycles don't settle, but swing, and their mean is given. Such swings need the model's uniform layer, and may not be real. Up to 400 °C the film is etched as RhO2 in only some functionals (375 to 400 °C in RPBE), so that may be their error. At 375 °C that gas's vapour pressure is about 1e-17 Pa in rev-vdW-DF2, 1e-23 Pa in r²SCAN+rVV10, 1e-18 Pa in optB88-vdW and 1e-5 Pa in RPBE.", "rev-vdW-DF2": 250.0, "r²SCAN+rVV10": 250.0, "optB88-vdW": 275.0, "RPBE": 0.0}, {"member": "O2 and then NH3", "note": "With shared crowding, 50 K. The precursor's own deposition leaves 175 K of rev-vdW-DF2's window if its carbon can also become graphite with no barrier. At 300 °C rev-vdW-DF2 favours solid C after Rh(cod)Cp, by 0.87 eV an atom; and RhO2 after O2, by 0.40 eV an atom; and RhO2 after NH3, by 0.39 eV an atom. The model keeps such atoms on top, for another dose to remove, so a real film may be less pure, or that solid. The precursor's carbon has no sink in the model's main runs, so any that stays shuts the face, and limits the growth by assumption. A lack of deposition by the precursor alone, or a window's upper end, is therefore no sign that it's stable. In the other limit, if its carbon can also become graphite with no barrier, which may be too easy, the precursor alone first goes on depositing at 375 °C in rev-vdW-DF2. Only bare C atoms and chains become graphite, so any other fragments can jam the face, and delay that by over 100 K. RhO2 leaves as fast as its vapour pressure in the model allows at 350 to 400 °C in RPBE. That rate is an upper bound, and the pressure can be several powers of ten off, so any etching, onset or end of growth there is unsure. Up to 400 °C the film is etched as RhO2 in only some functionals (375 to 400 °C in RPBE), so that may be their error. At 375 °C that gas's vapour pressure is about 1e-17 Pa in rev-vdW-DF2, 1e-23 Pa in r²SCAN+rVV10, 1e-18 Pa in optB88-vdW and 1e-5 Pa in RPBE.", "rev-vdW-DF2": 225.0, "r²SCAN+rVV10": 200.0, "optB88-vdW": 200.0, "RPBE": 0.0}, {"member": "O3", "note": "With shared crowding, 0 K. The precursor's own deposition leaves 125 K of rev-vdW-DF2's window if its carbon can also become graphite with no barrier. At 325 °C rev-vdW-DF2 favours solid C after Rh(cod)Cp, by 0.88 eV an atom; and RhO2 after O3, by 1.15 eV an atom. The model keeps such atoms on top, for another dose to remove, so a real film may be less pure, or that solid. The precursor's carbon has no sink in the model's main runs, so any that stays shuts the face, and limits the growth by assumption. A lack of deposition by the precursor alone, or a window's upper end, is therefore no sign that it's stable. In the other limit, if its carbon can also become graphite with no barrier, which may be too easy, the precursor alone first goes on depositing at 375 °C in rev-vdW-DF2. Only bare C atoms and chains become graphite, so any other fragments can jam the face, and delay that by over 100 K. RhO2 leaves as fast as its vapour pressure in the model allows at 350 °C in RPBE. That rate is an upper bound, and the pressure can be several powers of ten off, so any etching, onset or end of growth there is unsure.", "rev-vdW-DF2": 175.0, "r²SCAN+rVV10": 150.0, "optB88-vdW": 175.0, "RPBE": 0.0}, {"member": "O3 and then H2", "note": "With shared crowding, 100 K. The precursor's own deposition leaves 200 K of rev-vdW-DF2's window if its carbon can also become graphite with no barrier. At 300 °C rev-vdW-DF2 favours solid C after Rh(cod)Cp, by 0.87 eV an atom; and RhO2 after O3, by 1.18 eV an atom. The model keeps such atoms on top, for another dose to remove, so a real film may be less pure, or that solid. The precursor's carbon has no sink in the model's main runs, so any that stays shuts the face, and limits the growth by assumption. A lack of deposition by the precursor alone, or a window's upper end, is therefore no sign that it's stable. In the other limit, if its carbon can also become graphite with no barrier, which may be too easy, the precursor alone first goes on depositing at 375 °C in rev-vdW-DF2. Only bare C atoms and chains become graphite, so any other fragments can jam the face, and delay that by over 100 K. At 150 °C in rev-vdW-DF2; 150 °C in optB88-vdW the cycles don't settle, but swing, and their mean is given. Such swings need the model's uniform layer, and may not be real.", "rev-vdW-DF2": 250.0, "r²SCAN+rVV10": 250.0, "optB88-vdW": 275.0, "RPBE": 0.0}, {"member": "chd", "note": "The precursor's carbon has no sink in the model's main runs, so any that stays shuts the face, and limits the growth by assumption. A lack of deposition by the precursor alone, or a window's upper end, is therefore no sign that it's stable. In the other limit, if its carbon can also become graphite with no barrier, which may be too easy, the precursor alone first goes on depositing at 375 °C in rev-vdW-DF2. Only bare C atoms and chains become graphite, so any other fragments can jam the face, and delay that by over 100 K.", "rev-vdW-DF2": 0.0, "r²SCAN+rVV10": 0.0, "optB88-vdW": 0.0, "RPBE": 0.0}], "agreement": {"margin": 25.0, "all methods but RPBE": {"on_each_member's_sign": {"agree": 13, "disagree": 0, "too_close_to_tell": 10}, "on_each_pair's_order": {"agree": 156, "disagree": 12, "too_close_to_tell": 85}}, "all methods": {"on_each_member's_sign": {"agree": 0, "disagree": 0, "too_close_to_tell": 23}, "on_each_pair's_order": {"agree": 0, "disagree": 12, "too_close_to_tell": 241}}, "r²SCAN+rVV10 against rev-vdW-DF2": {"on_each_member's_sign": {"agree": 13, "disagree": 0, "too_close_to_tell": 10}, "on_each_pair's_order": {"agree": 162, "disagree": 8, "too_close_to_tell": 83}, "mean_difference": 1.09, "mean_absolute_difference_as_percent_of_the_mean_size": 24.2, "mean_absolute_difference_in_changes_between_members_as_percent_of_their_mean_size": 36.4}, "optB88-vdW against rev-vdW-DF2": {"on_each_member's_sign": {"agree": 13, "disagree": 0, "too_close_to_tell": 10}, "on_each_pair's_order": {"agree": 176, "disagree": 0, "too_close_to_tell": 77}, "mean_difference": -6.52, "mean_absolute_difference_as_percent_of_the_mean_size": 12.6, "mean_absolute_difference_in_changes_between_members_as_percent_of_their_mean_size": 16.6}, "RPBE against rev-vdW-DF2": {"on_each_member's_sign": {"agree": 0, "disagree": 0, "too_close_to_tell": 23}, "on_each_pair's_order": {"agree": 0, "disagree": 0, "too_close_to_tell": 253}, "mean_difference": -103.0, "mean_absolute_difference_as_percent_of_the_mean_size": 100.0, "mean_absolute_difference_in_changes_between_members_as_percent_of_their_mean_size": 100.0}}}]}